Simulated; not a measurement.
{"series": "On LaF₃(0001), one La atom takes one THF after another", "what_changes": "their number", "about": "These values are gathered from the members' own records, and the series may have further members that aren't given here. A pair of members is compared in the methods that have both. The methods disagree on it if two put it in opposite orders, each by more than any stated margin, and it's otherwise too close to tell if one is within that margin. Signs are counted likewise. A percentage is null where the mean size is within the margin. Agreement between methods doesn't show that they're right.", "quantities": [{"quantity": "the energy of the whole removal from this site, in eV", "methods_and_checks": ["A model of a step in thermal atomic layer etching. Materials and reagents are varied systematically, so this pair needn't be a known or workable etch. Each value is the energy of its equation's right side less the left, so a large positive one is a very unfavourable step. What isn't in square brackets is a gas. Each gas is the one written molecule, though some would condense or form dimers, as those of Al and Ga do strongly. Plane-wave PAW DFT, with no zero-point terms. Learned potentials proposed the structures, r²SCAN+rVV10 converged them, and any other method is a single point on those. RPBE has no dispersion term, so can put a state that dispersion binds, as it does a large adsorbed molecule, far too high. This sort of step hasn't been checked against measurements on surfaces. With two or more ligands on the atom, one search alone can miss a far lower form. "], "members": [{"member": "1", "note": "[surface] + THF → [vacancy] + LaF₃(THF).", "r²SCAN+rVV10": 5.28, "HSE06-D3(BJ)": 4.85, "rev-vdW-DF2": 4.35, "RPBE": 2.36, "ωB97M-V": 5.43}, {"member": "2", "note": "[surface] + 2 THF → [vacancy] + LaF₃(THF)₂.", "r²SCAN+rVV10": 4.4, "HSE06-D3(BJ)": 4.02, "rev-vdW-DF2": 3.56, "RPBE": 1.91, "ωB97M-V": 4.53}], "agreement": {"margin": 0.03, "all methods but RPBE": {"on_each_member's_sign": {"agree": 2, "disagree": 0}, "on_each_pair's_order": {"agree": 1, "disagree": 0}}, "all methods": {"on_each_member's_sign": {"agree": 2, "disagree": 0}, "on_each_pair's_order": {"agree": 1, "disagree": 0}}, "HSE06-D3(BJ) against r²SCAN+rVV10": {"on_each_member's_sign": {"agree": 2, "disagree": 0}, "on_each_pair's_order": {"agree": 1, "disagree": 0}, "mean_difference": -0.405, "mean_absolute_difference_as_percent_of_the_mean_size": 8.4, "mean_absolute_difference_in_changes_between_members_as_percent_of_their_mean_size": 5.7}, "rev-vdW-DF2 against r²SCAN+rVV10": {"on_each_member's_sign": {"agree": 2, "disagree": 0}, "on_each_pair's_order": {"agree": 1, "disagree": 0}, "mean_difference": -0.885, "mean_absolute_difference_as_percent_of_the_mean_size": 18.3, "mean_absolute_difference_in_changes_between_members_as_percent_of_their_mean_size": 10.2}, "ωB97M-V against r²SCAN+rVV10": {"on_each_member's_sign": {"agree": 2, "disagree": 0}, "on_each_pair's_order": {"agree": 1, "disagree": 0}, "mean_difference": 0.14, "mean_absolute_difference_as_percent_of_the_mean_size": 2.9, "mean_absolute_difference_in_changes_between_members_as_percent_of_their_mean_size": 2.3}, "RPBE against r²SCAN+rVV10": {"on_each_member's_sign": {"agree": 2, "disagree": 0}, "on_each_pair's_order": {"agree": 1, "disagree": 0}, "mean_difference": -2.71, "mean_absolute_difference_as_percent_of_the_mean_size": 55.9, "mean_absolute_difference_in_changes_between_members_as_percent_of_their_mean_size": 48.9}}}, {"quantity": "the energy of the whole removal from the bulk crystal, in eV", "methods_and_checks": ["A model of a step in thermal atomic layer etching. Materials and reagents are varied systematically, so this pair needn't be a known or workable etch. Each value is the energy of its equation's right side less the left, so a large positive one is a very unfavourable step. What isn't in square brackets is a gas. Each gas is the one written molecule, though some would condense or form dimers, as those of Al and Ga do strongly. Plane-wave PAW DFT, with no zero-point terms. Learned potentials proposed the structures, r²SCAN+rVV10 converged them, and any other method is a single point on those. RPBE has no dispersion term, so can put a state that dispersion binds, as it does a large adsorbed molecule, far too high. This sort of step hasn't been checked against measurements on surfaces. With two or more ligands on the atom, one search alone can miss a far lower form. "], "members": [{"member": "1", "note": "[La's share of the crystal] + THF → LaF₃(THF).", "r²SCAN+rVV10": 3.55, "HSE06-D3(BJ)": 3.38, "rev-vdW-DF2": 2.96, "RPBE": 1.69, "ωB97M-V": 3.66}, {"member": "2", "note": "[La's share of the crystal] + 2 THF → LaF₃(THF)₂.", "r²SCAN+rVV10": 2.67, "HSE06-D3(BJ)": 2.55, "rev-vdW-DF2": 2.17, "RPBE": 1.25, "ωB97M-V": 2.76}], "agreement": {"margin": 0.03, "all methods but RPBE": {"on_each_member's_sign": {"agree": 2, "disagree": 0}, "on_each_pair's_order": {"agree": 1, "disagree": 0}}, "all methods": {"on_each_member's_sign": {"agree": 2, "disagree": 0}, "on_each_pair's_order": {"agree": 1, "disagree": 0}}, "HSE06-D3(BJ) against r²SCAN+rVV10": {"on_each_member's_sign": {"agree": 2, "disagree": 0}, "on_each_pair's_order": {"agree": 1, "disagree": 0}, "mean_difference": -0.145, "mean_absolute_difference_as_percent_of_the_mean_size": 4.7, "mean_absolute_difference_in_changes_between_members_as_percent_of_their_mean_size": 5.7}, "rev-vdW-DF2 against r²SCAN+rVV10": {"on_each_member's_sign": {"agree": 2, "disagree": 0}, "on_each_pair's_order": {"agree": 1, "disagree": 0}, "mean_difference": -0.545, "mean_absolute_difference_as_percent_of_the_mean_size": 17.5, "mean_absolute_difference_in_changes_between_members_as_percent_of_their_mean_size": 10.2}, "ωB97M-V against r²SCAN+rVV10": {"on_each_member's_sign": {"agree": 2, "disagree": 0}, "on_each_pair's_order": {"agree": 1, "disagree": 0}, "mean_difference": 0.1, "mean_absolute_difference_as_percent_of_the_mean_size": 3.2, "mean_absolute_difference_in_changes_between_members_as_percent_of_their_mean_size": 2.3}, "RPBE against r²SCAN+rVV10": {"on_each_member's_sign": {"agree": 2, "disagree": 0}, "on_each_pair's_order": {"agree": 1, "disagree": 0}, "mean_difference": -1.64, "mean_absolute_difference_as_percent_of_the_mean_size": 52.7, "mean_absolute_difference_in_changes_between_members_as_percent_of_their_mean_size": 50.0}}}]}